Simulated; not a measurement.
{"series": "Selective deposition: Hf(NEtMe)₄ [tetrakis(ethylmethylamido)hafnium] on a layer of Hacac [acetylacetone (enol)] on each surface", "what_changes": "the surface", "about": "These values are gathered from the members' own records, and the series may have further members that aren't given here. A pair of members is compared in the methods that have both. The methods disagree on it if two put it in opposite orders, each by more than any stated margin, and it's otherwise too close to tell if one is within that margin. Signs are counted likewise. A percentage is null where the mean size is within the margin. Agreement between methods doesn't show that they're right.", "quantities": [{"quantity": "the whole precursor's adsorption energy on the full layer, in eV", "methods_and_checks": ["Plane-wave PAW DFT on slabs in the DFT code. Learned potentials proposed the structures, r²SCAN+rVV10 converged them, and any other method is a single point on those. Energies have no zero-point terms. Each member has the fastest of its searched reactions, by transition-state theory at 250 °C and 10 Pa, so the sort can change along the series. A product can fall back until its by-product leaves, or until a further step uses it up, which is assumed to take a second. An H atom that splits off an arriving molecule on a metal is assumed not to return. The layer is one packing in a small periodic cell, on an ideal slab, and a missing molecule repeats in every cell. A real layer has a range of gaps, and boundaries and dirt, and can spread aside to make room. A co-reactant can also change it, as by hydrolysing a silane's remaining ligands. So these numbers don't say whether a real film grows. No barrier in a layer has been checked against a measurement. Forty cases on layers were searched again, from another seed and with twice the effort. In r²SCAN+rVV10, 76 bound states moved by 0.06 eV on average (5% of the binding), and three were lower by 0.2 to 0.9 eV. 126 reactions' tops moved by 0.15 eV (13% of their mean distance from the gas's level): 12 were lower by 0.2 to 1.3 eV, and 14 higher by 0.2 to 1.0. So the fastest rate at 250 °C moved over a hundredfold on 17 of 75 faces. Both searches share their potentials and their rules for sites, and can miss the same path. These are calculated steps on ideal slabs, and no forecast of whether or where a film grows, even where the methods agree. A rule that we built on such steps called 22 of 50 published cases of selective deposition rightly (44%), where always saying “no selectivity” gets 25."], "members": [{"member": "amorphous HfO₂ with 6.7 OH per nm²", "r²SCAN+rVV10": -0.76, "rev-vdW-DF2": -0.69, "optB88-vdW": -1.08, "HSE06-D3(BJ)": -0.83, "ωB97M-V": -0.87}, {"member": "amorphous Si₃N₄ with 4.3 NH₂ and 4.3 NH per nm²", "r²SCAN+rVV10": -0.9, "rev-vdW-DF2": -0.72, "optB88-vdW": -1.11, "HSE06-D3(BJ)": -0.78, "ωB97M-V": -0.96}, {"member": "bare Ru(0001)", "r²SCAN+rVV10": -1.15, "rev-vdW-DF2": -0.99, "optB88-vdW": -1.42}, {"member": "bare W(110)", "r²SCAN+rVV10": -0.9, "rev-vdW-DF2": -0.75, "optB88-vdW": -1.09}]}, {"quantity": "the energy of the fastest reaction's top on the full layer, from the reactants, in eV"}, {"quantity": "the whole precursor's adsorption energy on the layer with one molecule missing, in eV", "methods_and_checks": ["Plane-wave PAW DFT on slabs in the DFT code. Learned potentials proposed the structures, r²SCAN+rVV10 converged them, and any other method is a single point on those. Energies have no zero-point terms. Each member has the fastest of its searched reactions, by transition-state theory at 250 °C and 10 Pa, so the sort can change along the series. A product can fall back until its by-product leaves, or until a further step uses it up, which is assumed to take a second. An H atom that splits off an arriving molecule on a metal is assumed not to return. The layer is one packing in a small periodic cell, on an ideal slab, and a missing molecule repeats in every cell. A real layer has a range of gaps, and boundaries and dirt, and can spread aside to make room. A co-reactant can also change it, as by hydrolysing a silane's remaining ligands. So these numbers don't say whether a real film grows. No barrier in a layer has been checked against a measurement. Forty cases on layers were searched again, from another seed and with twice the effort. In r²SCAN+rVV10, 76 bound states moved by 0.06 eV on average (5% of the binding), and three were lower by 0.2 to 0.9 eV. 126 reactions' tops moved by 0.15 eV (13% of their mean distance from the gas's level): 12 were lower by 0.2 to 1.3 eV, and 14 higher by 0.2 to 1.0. So the fastest rate at 250 °C moved over a hundredfold on 17 of 75 faces. Both searches share their potentials and their rules for sites, and can miss the same path. These are calculated steps on ideal slabs, and no forecast of whether or where a film grows, even where the methods agree. A rule that we built on such steps called 22 of 50 published cases of selective deposition rightly (44%), where always saying “no selectivity” gets 25."], "members": [{"member": "amorphous HfO₂ with 6.7 OH per nm²", "r²SCAN+rVV10": -0.97, "rev-vdW-DF2": -0.8, "optB88-vdW": -1.33, "HSE06-D3(BJ)": -1.03, "ωB97M-V": -1.13}, {"member": "amorphous Si₃N₄ with 4.3 NH₂ and 4.3 NH per nm²", "rev-vdW-DF2": -0.99, "optB88-vdW": -1.42}, {"member": "bare Ru(0001)", "r²SCAN+rVV10": -1.39, "rev-vdW-DF2": -1.12, "optB88-vdW": -1.46}, {"member": "bare W(110)", "r²SCAN+rVV10": -1.07, "rev-vdW-DF2": -0.91, "optB88-vdW": -1.23}]}, {"quantity": "the energy of the fastest reaction's top on the layer with one molecule missing, from the reactants, in eV"}]}